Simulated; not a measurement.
{"material": "Fd-3m La₂Zr₂O₇(110) on P-43m Cu₃TaS₄(110)", "family": "junctions of semiconductors and insulators", "design": {"substrate": "Cu3TaS4", "film": "La2Zr2O7", "fit": 1}, "method": "One abrupt interface between two stoichiometric slabs in vacuum, at 0 K, with the film strained to the substrate. Indices are on the axes of each space group's standard setting. Each crystal was relaxed beforehand in r²SCAN+rVV10 in VASP. The learned potential PET-MAD ranked its faces and endings, and with D3 chose the arrangement, and but for magnetic metals and some other magnets set the film's thinning and inner displacements and each slab's far face, which DFT holds as they are. r²SCAN+rVV10 in our DFT code (PAW, 480 eV, dipole correction) relaxed up to 6 Å on each side of the interface, and the same atoms of each slab alone, for up to three pairs of endings. The values are those of the pair with the highest work of separation less the cost of its two cuts, which is the potential's less what the bare slabs gain in DFT. Band edges are those of the unstrained bulk crystals in HSE06, plus any spin–orbit shift from r²SCAN in VASP, lined up by the atoms' potentials in each slab's middle, and followed to the interface along any field there.", "check_against_measurements": {"summary": "The valence offsets were compared with published measurements on 103 pairs, whatever face was measured, and the conduction offsets on 40, many of them derived from measured gaps. They were 0.91 and 0.93 eV off (root mean square). Half of the valence offsets were within 0.38 eV, but 19 missed by over 1 eV, and the worst by 3.9 eV. Sorted afterwards, those with a face that is said to be made neutral by a partly filled plane, or with a warning of a field, did no better than predicting no change, and those with a gap of over 6 eV were about 1.2 eV off. The work and the dipole are unchecked. About a fifth of the library was added after this comparison: most of its magnets, ordered alloys and semimetals, every crystal of over 24 atoms, and those with Pr, Nd or a noble gas.", "properties": {"valence offset": {"bar": "missed, with a mean error in a change of 0.92 eV, against a bar of 0.35 and 1.76 for predicting no change", "least_change_taken_as_resolved": "0.95 eV"}, "conduction offset": {"bar": "missed, with a mean error in a change of 0.70 eV, against a bar of 0.35 and 1.42 for predicting no change", "least_change_taken_as_resolved": "0.95 eV"}}}, "known_limit": "Our DFT code often warns that a k-mesh, which is shifted off Γ, lacks the crystal's symmetry. For 107 bulk crystals with that warning, the HSE06 gaps were within 0.1 eV of VASP's. Its effect on the slabs is untested.", "warnings": ["Nothing tests how far the two crystals would react in time, or whether this interface could be grown. Other faces, endings or oxygen contents can give very different values."], "caution": "Some of these results are doubtful; see the notes after them.", "substrate": {"formula": "Cu3TaS4", "space_group": "P-43m", "lattice_lengths_A": [5.448, 5.448, 5.448], "face": "(110)", "cells_in_the_ending": 1, "outer_planes_before_relaxing": "CuS, CuTaS₂ at 1.9 Å (the cut goes through a plane of Cu₂S₂, and leaves it partly filled, with CuS)", "on_the_relaxed_bare_face": "each element's outermost atom lies at a depth of 0.0 Å for S, 0.4 Å for Cu and 1.8 Å for Ta", "hse06_gap_eV": 2.85, "r2scan_rvv10_gap_without_spin_orbit_coupling_eV": 2.06, "spin_orbit_coupling_included": true, "bare_ionisation_energy_eV": 5.61, "bare_electron_affinity_eV": 2.76}, "film": {"formula": "La2Zr2O7", "space_group": "Fd-3m", "lattice_lengths_A": [10.784, 10.784, 10.784], "face": "(110)", "cells_in_the_ending": 1, "outer_planes_before_relaxing": "O₂, LaZr at 0.3 Å, O₂ at 0.7 Å, La₂Zr₂O₆ at 2.2 Å (the cut goes through a plane of O₄, and leaves it partly filled, with O₂)", "on_the_relaxed_bare_face": "each element's outermost atom lies at a depth of 0.0 Å for O, 0.2 Å for La and 0.3 Å for Zr", "note": "The lattice lengths are the unstrained crystal's, and the bare levels the strained film's.", "hse06_gap_eV": 5.55, "r2scan_rvv10_gap_without_spin_orbit_coupling_eV": 4.49, "spin_orbit_coupling_included": true, "bare_ionisation_energy_eV": 6.66, "bare_electron_affinity_eV": 1.11}, "fit": "1 cell of La₂Zr₂O₇(110) on 2 of Cu₃TaS₄(110), with [1-10] along [1-10], in 84.0 Å² and 190 atoms; the film is strained by +1.0% and +1.0% in the plane and −0.6% along its normal", "values": {"valence_offset_eV": -1.86, "conduction_offset_eV": 0.84, "work_of_separation_J_per_m2": 0.78, "shortest_distance_across_A": 1.88, "interface_dipole_eV": -0.81, "alignment": "straddling (type I), with the lower conduction edge in Cu₃TaS₄ and the higher valence edge in Cu₃TaS₄"}, "standard_errors": {}, "definitions": {"valence_offset_eV": "The film's valence edge less the substrate's.", "conduction_offset_eV": "The film's conduction edge less the substrate's.", "work_of_separation_J_per_m2": "The energy to part the interface into two relaxed slabs, with the film still strained.", "shortest_distance_across_A": "The shortest distance between an atom of the substrate and one of the film.", "interface_dipole_eV": "How far joining raises the film's levels against the substrate's, from where a common vacuum level puts them."}, "search": ["the learned potential PET-MAD, with D3's dispersion, relaxed 32 placings, and has a work of separation of 0.80 J/m² for this one", "Cu₃TaS₄ ends, before relaxing and in one cell of its face, in CuS, CuTaS₂ at 1.9 Å (the cut goes through a plane of Cu₂S₂, and leaves it partly filled, with CuS)", "La₂Zr₂O₇ ends, before relaxing and in one cell of its face, in O₂, LaZr at 0.3 Å, O₂ at 0.7 Å, La₂Zr₂O₆ at 2.2 Å (the cut goes through a plane of O₄, and leaves it partly filled, with O₂)"], "other_endings": [], "bonding": "shortest distance across 1.88 Å (O–Cu, the film's atom first); contacts within 1.17 times their covalent radii and 0.7 Å of both atoms' shortest: O–Cu 2.4 per nm² at 1.88–1.89 Å, La–S 3.6 per nm² at 3.00–3.56 Å, La–Cu 1.2 per nm² at 3.64 Å", "structure": {"cell_A": [[0.0, 7.705, 0.0], [-10.896, 0.0, 0.0], [0.0, 0.0, 53.76]], "symbols": "Cu S Cu Ta S S S Cu Cu S Cu Ta S S S Cu Cu S Cu Ta S S S Cu Cu S Cu Ta S S S Cu Cu S Cu Ta S S S Cu Cu S Cu Ta S S S Cu Cu S Cu Ta S S S Cu Cu S Cu Ta S S S Cu Cu S Cu Ta S S S Cu Cu S Cu Ta S S S Cu O O La Zr O O La La Zr Zr O O O O O O O O O O La La Zr Zr O O O O La La Zr Zr O O O O O O O O O O La La Zr Zr O O O O La La Zr Zr O O O O O O O O O O La La Zr Zr O O O O La La Zr Zr O O O O O O O O O O La La Zr Zr O O O O La La Zr Zr O O O O O O O O La Zr O O", "substrate_atoms": 80, "positions_from_the_learned_potential_A": [[-2.48, 6.0, 7.52], [-1.28, 4.21, 7.07], [-5.43, 3.92, 8.98], [-2.71, 3.85, 8.88], [-4.05, 5.8, 9.07], [-4.08, 2.04, 8.93], [-1.41, 3.8, 10.8], [-2.8, 1.92, 10.84], [-2.67, 5.72, 10.92], [-1.39, 7.7, 10.92], [-5.45, 0.0, 12.8], [-2.72, 0.0, 12.8], [-4.06, 1.89, 12.8], [-4.06, 5.82, 12.8], [-1.39, 0.0, 14.68], [-2.72, 5.78, 14.72], [-2.72, 1.93, 14.72], [-1.39, 3.85, 14.76], [-5.45, 3.85, 16.65], [-2.72, 3.85, 16.65], [-4.06, 5.74, 16.65], [-4.06, 1.97, 16.65], [-1.39, 3.85, 18.53], [-2.72, 1.93, 18.58], [-2.72, 5.78, 18.58], [-1.39, 0.0, 18.62], [-5.45, 0.0, 20.5], [-2.72, 0.0, 20.5], [-4.06, 1.89, 20.5], [-4.06, 5.82, 20.5], [-1.39, 0.02, 22.38], [-2.67, 5.78, 22.43], [-2.77, 1.93, 22.4], [-1.39, 3.83, 22.46], [-5.41, 4.01, 24.29], [-2.74, 3.79, 24.34], [-3.89, 5.83, 24.43], [-4.19, 2.04, 24.21], [-1.41, 3.66, 26.17], [-2.23, 5.84, 25.94], [-7.93, 6.0, 7.52], [-6.72, 4.21, 7.07], [-10.88, 3.92, 8.98], [-8.16, 3.85, 8.88], [-9.49, 5.8, 9.07], [-9.53, 2.04, 8.93], [-6.86, 3.8, 10.8], [-8.24, 1.92, 10.84], [-8.12, 5.72, 10.92], [-6.84, 7.7, 10.92], [0.0, 0.0, 12.8], [-8.17, 0.0, 12.8], [-9.51, 1.89, 12.8], [-9.51, 5.82, 12.8], [-6.84, 0.0, 14.68], [-8.17, 5.78, 14.72], [-8.17, 1.93, 14.72], [-6.84, 3.85, 14.76], [0.0, 3.85, 16.65], [-8.17, 3.85, 16.65], [-9.51, 5.74, 16.65], [-9.51, 1.97, 16.65], [-6.84, 3.85, 18.53], [-8.17, 1.93, 18.58], [-8.17, 5.78, 18.58], [-6.84, 0.0, 18.62], [0.0, 0.0, 20.5], [-8.17, 0.0, 20.5], [-9.51, 1.89, 20.5], [-9.51, 5.82, 20.5], [-6.85, 0.01, 22.39], [-8.19, 5.78, 22.42], [-8.18, 1.94, 22.43], [-6.85, 3.89, 22.47], [-10.87, 3.8, 24.3], [-8.11, 3.86, 24.38], [-9.51, 5.74, 24.38], [-9.43, 1.99, 24.43], [-6.71, 4.02, 26.23], [-8.29, 5.67, 26.25], [-0.43, 5.69, 46.69], [-0.44, 1.4, 46.69], [-9.86, 3.58, 46.46], [-10.21, 7.41, 46.38], [-8.67, 1.21, 46.15], [-8.67, 5.89, 46.15], [-1.85, 1.65, 44.7], [-1.85, 5.46, 44.7], [-7.49, 1.54, 44.54], [-7.48, 5.57, 44.53], [-0.28, 3.55, 44.67], [-3.05, 7.41, 44.55], [-6.58, 7.41, 44.57], [-8.08, 3.56, 44.77], [-0.01, 7.4, 44.55], [-3.37, 3.55, 44.64], [-8.71, 1.31, 43.01], [-5.92, 2.0, 43.23], [-5.93, 5.11, 43.22], [-8.71, 5.8, 43.01], [-4.59, 7.41, 42.91], [-10.15, 3.56, 42.65], [-10.12, 7.41, 42.65], [-4.49, 3.55, 42.89], [-0.47, 5.79, 42.4], [-3.23, 5.13, 42.38], [-3.23, 1.98, 42.38], [-0.48, 1.32, 42.4], [-7.31, 5.48, 40.85], [-7.31, 1.63, 40.85], [-1.86, 5.48, 40.85], [-1.86, 1.63, 40.85], [-5.96, 7.4, 40.85], [-8.66, 3.56, 40.85], [-0.98, 3.56, 40.85], [-2.74, 7.4, 40.85], [-5.48, 3.54, 40.85], [-9.15, 7.41, 40.85], [-3.22, 5.14, 39.28], [-0.5, 5.82, 39.28], [-0.49, 1.29, 39.28], [-3.23, 1.97, 39.28], [-10.03, 3.56, 38.96], [-4.58, 7.41, 38.95], [-4.58, 3.55, 38.96], [-10.03, 7.41, 38.96], [-5.95, 1.97, 38.63], [-8.67, 1.29, 38.63], [-8.67, 5.82, 38.63], [-5.94, 5.14, 38.63], [-1.86, 1.63, 37.06], [-1.86, 5.48, 37.06], [-7.31, 1.63, 37.06], [-7.31, 5.48, 37.06], [-0.51, 3.55, 37.06], [-3.21, 7.41, 37.06], [-6.43, 7.41, 37.06], [-8.19, 3.55, 37.06], [-0.03, 7.39, 37.06], [-3.7, 3.56, 37.06], [-8.67, 1.29, 35.49], [-5.95, 1.97, 35.49], [-5.94, 5.15, 35.49], [-8.67, 5.82, 35.49], [-4.58, 7.41, 35.17], [-10.03, 3.56, 35.17], [-10.03, 7.41, 35.17], [-4.58, 3.56, 35.17], [-0.5, 5.82, 34.84], [-3.22, 5.14, 34.84], [-3.23, 1.97, 34.84], [-0.49, 1.29, 34.84], [-7.31, 5.48, 33.27], [-7.31, 1.63, 33.27], [-1.86, 5.48, 33.27], [-1.86, 1.63, 33.27], [-5.96, 7.4, 33.27], [-8.66, 3.56, 33.27], [-0.98, 3.56, 33.27], [-2.74, 7.4, 33.27], [-5.48, 3.54, 33.27], [-9.15, 7.41, 33.27], [-3.24, 5.15, 31.74], [-0.46, 5.81, 31.76], [-0.48, 1.32, 31.69], [-3.22, 2.0, 31.76], [-10.15, 3.59, 31.43], [-4.57, 7.4, 31.24], [-4.5, 3.56, 31.26], [-10.12, 7.42, 31.46], [-5.9, 1.96, 30.93], [-8.69, 1.29, 31.1], [-8.69, 5.79, 31.1], [-5.96, 5.1, 30.94], [-1.91, 1.75, 29.43], [-1.9, 5.51, 29.38], [-7.42, 1.5, 29.61], [-7.46, 5.52, 29.6], [-0.3, 3.68, 29.44], [-3.06, 7.47, 29.61], [-6.56, 7.36, 29.52], [-8.04, 3.52, 29.41], [-10.86, 7.29, 29.56], [-3.42, 3.58, 29.5], [-8.64, 1.18, 28.0], [-8.84, 5.91, 28.04], [-9.72, 3.23, 27.62], [-10.3, 7.48, 27.7], [-1.03, 6.44, 27.25], [-0.35, 1.52, 27.65]], "relaxed_positions_A": [[-2.48, 6.0, 7.52], [-1.28, 4.21, 7.07], [-5.43, 3.92, 8.98], [-2.71, 3.85, 8.88], [-4.05, 5.8, 9.07], [-4.08, 2.04, 8.93], [-1.41, 3.8, 10.8], [-2.8, 1.92, 10.84], [-2.67, 5.72, 10.92], [-1.39, 7.7, 10.92], [-5.45, 0.0, 12.8], [-2.72, 0.0, 12.8], [-4.06, 1.89, 12.8], [-4.06, 5.82, 12.8], [-1.39, 0.0, 14.68], [-2.72, 5.78, 14.72], [-2.72, 1.93, 14.72], [-1.39, 3.85, 14.76], [-5.45, 3.85, 16.65], [-2.72, 3.85, 16.65], [-4.06, 5.74, 16.65], [-4.06, 1.97, 16.65], [-1.39, 3.85, 18.53], [-2.72, 1.93, 18.58], [-2.72, 5.78, 18.58], [-1.39, 0.0, 18.62], [-5.45, 0.0, 20.5], [-2.72, 0.0, 20.5], [-4.06, 1.89, 20.5], [-4.06, 5.82, 20.5], [-1.38, 0.02, 22.38], [-2.67, 5.78, 22.45], [-2.77, 1.92, 22.4], [-1.4, 3.82, 22.43], [-5.4, 4.01, 24.3], [-2.73, 3.78, 24.33], [-3.85, 5.83, 24.47], [-4.19, 2.03, 24.23], [-1.38, 3.63, 26.12], [-2.19, 5.79, 26.0], [-7.93, 6.0, 7.52], [-6.72, 4.21, 7.07], [-10.88, 3.92, 8.98], [-8.16, 3.85, 8.88], [-9.49, 5.8, 9.07], [-9.53, 2.04, 8.93], [-6.86, 3.8, 10.8], [-8.24, 1.92, 10.84], [-8.12, 5.72, 10.92], [-6.84, 7.7, 10.92], [0.0, 0.0, 12.8], [-8.17, 0.0, 12.8], [-9.51, 1.89, 12.8], [-9.51, 5.82, 12.8], [-6.84, 0.0, 14.68], [-8.17, 5.78, 14.72], [-8.17, 1.93, 14.72], [-6.84, 3.85, 14.76], [0.0, 3.85, 16.65], [-8.17, 3.85, 16.65], [-9.51, 5.74, 16.65], [-9.51, 1.97, 16.65], [-6.84, 3.85, 18.53], [-8.17, 1.93, 18.58], [-8.17, 5.78, 18.58], [-6.84, 0.0, 18.62], [0.0, 0.0, 20.5], [-8.17, 0.0, 20.5], [-9.51, 1.89, 20.5], [-9.51, 5.82, 20.5], [-6.84, 0.01, 22.39], [-8.18, 5.79, 22.43], [-8.15, 1.95, 22.41], [-6.83, 3.91, 22.45], [-10.86, 3.8, 24.27], [-8.11, 3.87, 24.36], [-9.5, 5.75, 24.38], [-9.43, 1.99, 24.37], [-6.75, 4.0, 26.22], [-8.3, 5.68, 26.27], [-0.44, 5.71, 46.78], [-0.45, 1.42, 46.78], [-9.87, 3.59, 46.54], [-10.22, 7.43, 46.46], [-8.68, 1.23, 46.24], [-8.68, 5.91, 46.24], [-1.86, 1.67, 44.79], [-1.86, 5.48, 44.78], [-7.5, 1.56, 44.62], [-7.5, 5.59, 44.62], [-0.29, 3.57, 44.76], [-3.06, 7.43, 44.64], [-6.6, 7.43, 44.66], [-8.1, 3.58, 44.86], [-0.03, 7.42, 44.64], [-3.38, 3.57, 44.73], [-8.73, 1.33, 43.1], [-5.94, 2.02, 43.32], [-5.94, 5.13, 43.3], [-8.73, 5.82, 43.09], [-4.61, 7.43, 42.99], [-10.16, 3.58, 42.73], [-10.13, 7.43, 42.73], [-4.51, 3.57, 42.98], [-0.49, 5.81, 42.49], [-3.24, 5.15, 42.47], [-3.24, 2.0, 42.46], [-0.49, 1.34, 42.49], [-7.32, 5.5, 40.94], [-7.32, 1.65, 40.94], [-1.87, 5.5, 40.94], [-1.87, 1.65, 40.94], [-5.97, 7.42, 40.94], [-8.67, 3.58, 40.94], [-1.0, 3.58, 40.94], [-2.75, 7.42, 40.94], [-5.49, 3.56, 40.94], [-9.16, 7.43, 40.94], [-3.23, 5.16, 39.37], [-0.51, 5.84, 39.37], [-0.51, 1.31, 39.37], [-3.24, 1.98, 39.37], [-10.05, 3.58, 39.04], [-4.6, 7.43, 39.04], [-4.6, 3.57, 39.04], [-10.05, 7.43, 39.04], [-5.96, 1.99, 38.72], [-8.68, 1.31, 38.72], [-8.69, 5.84, 38.71], [-5.96, 5.16, 38.72], [-1.87, 1.65, 37.15], [-1.87, 5.5, 37.15], [-7.32, 1.65, 37.15], [-7.32, 5.5, 37.15], [-0.52, 3.57, 37.15], [-3.23, 7.43, 37.15], [-6.44, 7.43, 37.15], [-8.2, 3.57, 37.15], [-0.04, 7.41, 37.15], [-3.71, 3.58, 37.15], [-8.68, 1.31, 35.58], [-5.96, 1.99, 35.58], [-5.95, 5.17, 35.58], [-8.69, 5.84, 35.58], [-4.6, 7.43, 35.25], [-10.05, 3.57, 35.25], [-10.05, 7.43, 35.25], [-4.6, 3.57, 35.25], [-0.51, 5.84, 34.93], [-3.23, 5.16, 34.93], [-3.24, 1.99, 34.92], [-0.51, 1.31, 34.93], [-7.32, 5.5, 33.36], [-7.32, 1.65, 33.36], [-1.87, 5.5, 33.36], [-1.87, 1.65, 33.36], [-5.97, 7.42, 33.36], [-8.67, 3.58, 33.36], [-1.0, 3.58, 33.36], [-2.75, 7.42, 33.36], [-5.49, 3.56, 33.36], [-9.16, 7.43, 33.36], [-3.26, 5.18, 31.82], [-0.49, 5.83, 31.83], [-0.5, 1.34, 31.77], [-3.24, 2.01, 31.83], [-10.15, 3.6, 31.5], [-4.59, 7.43, 31.34], [-4.52, 3.58, 31.34], [-10.14, 7.43, 31.55], [-5.91, 1.98, 31.01], [-8.71, 1.32, 31.18], [-8.72, 5.8, 31.18], [-5.97, 5.12, 31.02], [-1.92, 1.74, 29.52], [-1.91, 5.53, 29.5], [-7.43, 1.52, 29.69], [-7.48, 5.55, 29.69], [-0.31, 3.68, 29.5], [-3.08, 7.48, 29.68], [-6.58, 7.38, 29.61], [-8.06, 3.54, 29.47], [-10.86, 7.31, 29.64], [-3.43, 3.6, 29.59], [-8.65, 1.19, 28.07], [-8.8, 5.94, 28.07], [-9.75, 3.24, 27.7], [-10.31, 7.48, 27.78], [-1.01, 6.38, 27.35], [-0.38, 1.51, 27.7]], "largest_force_eV_per_A": 0.04}, "notes_on_the_results": {"warnings": ["Cu₃TaS₄'s bare levels, and so the dipole, are those of its partly filled plane, and may be far from a real surface's. So may the line-up, where the crystals hardly bond.", "La₂Zr₂O₇'s bare levels, and so the dipole, are those of its partly filled plane, and may be far from a real surface's. So may the line-up, where the crystals hardly bond."]}, "run_times": ["structure search with the learned potential PET-MAD and D3 (190 atoms): 423 s on 16 vCPUs (AMD EPYC).", "r²SCAN+rVV10 potentials and edges of a bulk crystal in our DFT code, 2 runs (8 to 22 atoms): 9 s each on 16 vCPUs (AMD EPYC).", "HSE06 band edges of a bulk crystal in our DFT code (8 atoms): 15 s on 16 vCPUs (AMD EPYC).", "HSE06 band edges of a bulk crystal in our DFT code (22 atoms): 13 s on 60 vCPUs (AMD EPYC).", "r²SCAN+rVV10 relaxation of a slab in our DFT code, 3 runs (80 to 190 atoms): 116 to 2,294 s each on 16 vCPUs (Intel Xeon).", "r²SCAN+rVV10 single point of a slab in our DFT code, 3 runs (80 to 190 atoms): 73 to 548 s each on 16 vCPUs (Intel Xeon)."]}